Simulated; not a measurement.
{"formula": "Y2Ir7", "space_group": "R-3m", "property": "orbital make-up of the electronic states", "method": {"name": "r²SCAN, with Löwdin's projections of the states", "program": "our DFT code", "known_error": "In our tests on 61 crystals, our DFT code and VASP agreed within 0.05 eV on a centre and 1 point on a share nine times in ten, but another choice of orbitals often changes a share by 10 to 60% of itself, and typically moves a centre by 0.1 eV, or by 0.3 for an early metal's d and 0.7 for a metal's p."}, "notes": ["Our DFT code projects the states on free atoms' orbitals, made orthogonal by Löwdin's method, and our own script averages over energy, so counts and shares are approximate.", "A shell's centre is the mean energy of the middle 80% of its filled states, over all its element's atoms, and its marks are the means around their 10% and 90% points. Its count includes its share of the bonds, so a formally empty shell has one too.", "Energies are from the Fermi level, and states are counted down to −12 eV, or −17 for Y 4d. A shell may have gaps between its marks, so its centre is a mean and needn't be a level. Weight in a distant band can pull a mark far out, and the centre too.", "Densities of states are of both spins, and are converged to about 5%, except beside narrow peaks and in dips. Those at the Fermi level are averaged over about 0.1 eV, so beside a steep edge they take in its tail.", "The rest of the states lies in shells that aren't named, such as most elements' outer s, or in no orbital, as between the atoms. Most metals' empty p shells aren't projected on, so their neighbours' counts and shares take in part of that weight.", "The d shell of Y is wide enough to take in part of the neighbours' states, so its weight in the filled states and at the Fermi level can be too high.", "These states are calculated without spin–orbit coupling, which would split Ir 5d."], "values": {"filled_shells": {"Y 4d": {"electrons_per_atom": 2.1, "centre_eV": -2.82, "lower_mark_eV": -5.8, "upper_mark_eV": -0.6}, "Ir 5d": {"electrons_per_atom": 7.9, "centre_eV": -3.16, "lower_mark_eV": -5.7, "upper_mark_eV": -0.6}}, "states_at_the_fermi_level_per_eV_per_atom": 0.8, "mean_states_per_eV_per_atom_in_ranges_from_the_fermi_level": {"−1.5 to 0 eV": 1.21, "−0.3 to 0 eV": 1.03, "0 to 0.3 eV": 0.7, "0 to 1.5 eV": 0.63}, "shares_at_the_fermi_level_percent": {"Ir 5d": 85, "Y 4d": 7, "the rest": 8}, "states_at_the_fermi_level_per_eV_per_atom_of_its_element": {"Y 4d": 0.26, "Ir 5d": 0.87}}, "structure": {"cell": {"a": 5.265, "c": 39.181}, "sites": [["Y", "6c", 0, 0, 0.3529], ["Y", "6c", 0, 0, 0.4509], ["Ir", "3a", 0, 0, 0], ["Ir", "6c", 0, 0, 0.1108], ["Ir", "6c", 0, 0, 0.2224], ["Ir", "9d", 0.5, 0, 0.5], ["Ir", "18h", 0.1666, 0.8334, 0.7232]], "relaxed_in": "r²SCAN", "starting_structure": "a guess, made by putting other elements into another crystal's structure, and relaxing or resizing it with learned potentials"}, "ground_state": {"method": "r²SCAN", "program": "our DFT code", "energy_above_hull_meV_per_atom": 36, "magnetic_order": "none"}, "notes_on_the_results": {"notes": ["Within 1.5 eV of the Fermi level the density of states, per eV and atom and averaged over about 0.1 eV, is highest (1.42) at −0.40 eV. Within 1.5 eV of the Fermi level it is lowest (0.48) at +0.60 eV."]}, "run_times": {"this_property": ["Our DFT code, r²SCAN single point with density of states (18 atoms, 8×8×8 k-mesh, 15×15×15 k-mesh for the density of states): 1.8 min on 16 vCPUs (Intel Xeon)."]}}